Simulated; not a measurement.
{"material": "Fm-3m RbH(110) on I4/mmm Bi₂O₂Te(103)", "family": "junctions of semiconductors and insulators", "design": {"substrate": "Bi2O2Te", "film": "RbH", "fit": 1}, "method": "One abrupt interface between two stoichiometric slabs in vacuum, at 0 K, with the film strained to the substrate. Indices are on the axes of each space group's standard setting. Each crystal was relaxed beforehand in r²SCAN+rVV10 in VASP. The learned potential PET-MAD ranked its faces and endings, and with D3 chose the arrangement, and but for magnetic metals and some other magnets set the film's thinning and inner displacements and each slab's far face, which DFT holds as they are. r²SCAN+rVV10 in our DFT code (PAW, 480 eV, dipole correction) relaxed up to 6 Å on each side of the interface, and the same atoms of each slab alone, for up to three pairs of endings. The values are those of the pair with the highest work of separation less the cost of its two cuts, which is the potential's less what the bare slabs gain in DFT. Band edges are those of the unstrained bulk crystals in HSE06, plus any spin–orbit shift, lined up by the atoms' potentials in each slab's middle, and followed to the interface along any field there. The spin–orbit shifts of Bi₂O₂Te are HSE06's own, on that build. They're how far the whole zone's edges move, against the mean potential, when the coupling is turned on. The spin–orbit shifts of RbH are from r²SCAN in VASP.", "check_against_measurements": {"summary": "The valence offsets were compared with published measurements on 103 pairs, whatever face was measured, and the conduction offsets on 40, many of them derived from measured gaps. They were 0.91 and 0.93 eV off (root mean square). Half of the valence offsets were within 0.38 eV, but 19 missed by over 1 eV, and the worst by 3.9 eV. Sorted afterwards, those with a face that is said to be made neutral by a partly filled plane, or with a warning of a field, did no better than predicting no change, and those with a gap of over 6 eV were about 1.2 eV off. The work and the dipole are unchecked. About a fifth of the library was added after this comparison: most of its magnets, ordered alloys and semimetals, every crystal of over 24 atoms, and those with Pr, Nd or a noble gas.", "properties": {"valence offset": {"bar": "missed, with a mean error in a change of 0.92 eV, against a bar of 0.35 and 1.76 for predicting no change", "least_change_taken_as_resolved": "0.95 eV"}, "conduction offset": {"bar": "missed, with a mean error in a change of 0.70 eV, against a bar of 0.35 and 1.42 for predicting no change", "least_change_taken_as_resolved": "0.95 eV"}}}, "known_limit": "Our DFT code often warns that a k-mesh, which is shifted off Γ, lacks the crystal's symmetry. For 107 bulk crystals with that warning, the HSE06 gaps were within 0.1 eV of VASP's. Its effect on the slabs is untested.", "warnings": ["Nothing tests how far the two crystals would react in time, or whether this interface could be grown. Other faces, endings or oxygen contents can give very different values."], "caution": "Some of these results are doubtful; see the notes after them.", "substrate": {"formula": "Bi2O2Te", "space_group": "I4/mmm", "lattice_lengths_A": [3.98, 3.98, 12.696], "face": "(103)", "cells_in_the_ending": 1, "outer_planes_before_relaxing": "O, Bi₂Te at 0.7 Å, O at 1.4 Å, O at 2.9 Å", "on_the_relaxed_bare_face": "each element's outermost atom lies at a depth of 0.0 Å for O, 0.6 Å for Bi and 0.7 Å for Te", "hse06_gap_eV": 0.1, "r2scan_rvv10_gap_without_spin_orbit_coupling_eV": 0.18, "spin_orbit_coupling_included": true, "bare_ionisation_energy_eV": 4.7, "bare_electron_affinity_eV": 4.6}, "film": {"formula": "RbH", "space_group": "Fm-3m", "lattice_lengths_A": [5.961, 5.961, 5.961], "face": "(110)", "cells_in_the_ending": 1, "outer_planes_before_relaxing": "RbH, RbH at 2.1 Å", "on_the_relaxed_bare_face": "each element's outermost atom lies at a depth of 0.0 Å for Rb and 0.2 Å for H", "note": "The lattice lengths are the unstrained crystal's, and the bare levels the strained film's.", "hse06_gap_eV": 3.9, "r2scan_rvv10_gap_without_spin_orbit_coupling_eV": 3.24, "spin_orbit_coupling_included": true, "bare_ionisation_energy_eV": 3.87, "bare_electron_affinity_eV": -0.03}, "fit": "4 cells of RbH(110) on 3 of Bi₂O₂Te(103), with [1-11] along [3-3-1], in 104.0 Å² and 192 atoms; the film is strained by +3.4% and +0.1% in the plane and −1.2% along its normal", "values": {"valence_offset_eV": -1.87, "conduction_offset_eV": 1.93, "work_of_separation_J_per_m2": 0.69, "shortest_distance_across_A": 1.97, "interface_dipole_eV": -2.7, "alignment": "straddling (type I), with the lower conduction edge in Bi₂O₂Te and the higher valence edge in Bi₂O₂Te"}, "standard_errors": {}, "definitions": {"valence_offset_eV": "The film's valence edge less the substrate's.", "conduction_offset_eV": "The film's conduction edge less the substrate's.", "work_of_separation_J_per_m2": "The energy to part the interface into two relaxed slabs, with the film still strained.", "shortest_distance_across_A": "The shortest distance between an atom of the substrate and one of the film.", "interface_dipole_eV": "How far joining raises the film's levels against the substrate's, from where a common vacuum level puts them."}, "search": ["the learned potential PET-MAD, with D3's dispersion, relaxed 32 placings, and has a work of separation of 0.69 J/m² for this one", "Bi₂O₂Te ends, before relaxing and in one cell of its face, in O, Bi₂Te at 0.7 Å, O at 1.4 Å, O at 2.9 Å", "RbH ends, before relaxing and in one cell of its face, in RbH, RbH at 2.1 Å"], "other_endings": [], "bonding": "shortest distance across 1.97 Å (H–Bi, the film's atom first); contacts within 1.17 times their covalent radii and 0.7 Å of both atoms' shortest: H–Bi 1.9 per nm² at 1.97–1.98 Å, Rb–O 5.8 per nm² at 2.78–3.20 Å, Rb–Bi 1.9 per nm² at 3.23–3.38 Å, Rb–Te 3.8 per nm² at 3.63–4.08 Å", "structure": {"cell_A": [[-5.97, -8.714, 0.0], [5.97, -8.714, 0.0], [0.0, 0.0, 53.76]], "symbols": "O Bi Te Bi O O Bi Te Bi O O Bi Te Bi O O Bi Te Bi O O Bi Te Bi O O Bi Te Bi O O Bi Te Bi O O Bi Te Bi O O Bi Te Bi O O Bi Te Bi O O Bi Te Bi O O Bi Te Bi O O Bi Te Bi O O Bi Te Bi O O Bi Te Bi O O Bi Te Bi O O Bi Te Bi O O Bi Te Bi O O Bi Te Bi O O Bi Te Bi O O Bi Te Bi O O Bi Te Bi O O Bi Te Bi O O Bi Te Bi O Rb H Rb H Rb H Rb H Rb H Rb H Rb H Rb H Rb H Rb H Rb H Rb H Rb H Rb H Rb H Rb H Rb H Rb H Rb H Rb H Rb H Rb H Rb H Rb H Rb H Rb H Rb H Rb H Rb H Rb H Rb H Rb H Rb H Rb H Rb H Rb H", "substrate_atoms": 120, "positions_from_the_learned_potential_A": [[-0.01, -2.11, 7.06], [-0.01, -4.29, 7.58], [-2.0, -6.99, 7.68], [3.95, -9.98, 7.84], [-2.0, -3.43, 8.37], [-0.0, -4.68, 9.78], [0.0, -6.98, 10.22], [0.01, -1.05, 10.47], [-1.99, -3.88, 10.72], [-1.99, -6.05, 11.23], [0.0, -7.47, 12.65], [3.98, -9.73, 13.26], [0.0, -3.8, 13.37], [-1.99, -6.58, 13.49], [0.0, -0.12, 14.1], [3.98, -10.2, 15.55], [-1.99, -3.74, 16.15], [0.0, -6.52, 16.27], [0.0, -0.59, 16.39], [-0.0, -2.85, 17.0], [-1.99, -4.21, 18.45], [-1.99, -6.47, 19.05], [3.98, -9.25, 19.17], [0.0, -3.32, 19.29], [-0.0, -5.57, 19.9], [-1.99, -6.94, 21.35], [-0.0, -0.48, 21.95], [-1.99, -3.26, 22.07], [0.0, -6.04, 22.19], [0.0, -8.3, 22.8], [0.0, -0.87, 24.26], [-0.02, -3.08, 24.84], [-1.99, -5.98, 25.07], [3.99, -8.66, 25.08], [3.96, -10.96, 25.64], [0.13, -3.58, 27.02], [0.17, -5.67, 27.4], [-1.84, -8.77, 28.18], [3.71, -11.16, 28.0], [-1.47, -5.18, 28.86], [-2.0, -10.82, 7.06], [-2.0, -13.01, 7.58], [1.98, -6.99, 7.68], [-4.01, -9.98, 7.84], [1.98, -3.43, 8.37], [-1.99, -13.39, 9.78], [3.98, -6.98, 10.22], [-1.98, -9.76, 10.47], [1.99, -3.88, 10.72], [1.99, -6.05, 11.23], [3.98, -7.47, 12.65], [-3.98, -9.73, 13.26], [-1.99, -12.51, 13.37], [1.99, -6.58, 13.49], [-1.99, -8.84, 14.1], [-3.98, -10.2, 15.55], [1.99, -3.74, 16.15], [3.98, -6.52, 16.27], [-1.99, -9.3, 16.39], [-1.99, -11.56, 17.0], [1.99, -4.21, 18.45], [1.99, -6.47, 19.05], [-3.98, -9.25, 19.17], [-1.99, -12.03, 19.29], [-1.99, -14.29, 19.9], [1.99, -6.94, 21.35], [-1.99, -9.2, 21.95], [1.99, -3.26, 22.07], [3.98, -6.04, 22.19], [3.98, -8.3, 22.8], [-1.97, -9.64, 24.22], [-2.05, -11.92, 24.72], [2.01, -6.05, 24.88], [-4.0, -8.68, 25.06], [-3.96, -10.94, 25.59], [-2.06, -12.39, 26.97], [3.82, -5.98, 28.2], [1.84, -8.93, 28.07], [-3.82, -11.37, 27.89], [1.87, -4.91, 28.71], [1.98, -10.82, 7.06], [1.98, -13.01, 7.58], [-0.01, -15.7, 7.68], [-0.03, -9.98, 7.84], [-0.01, -12.14, 8.37], [1.99, -13.39, 9.78], [-3.98, -6.98, 10.22], [2.0, -9.76, 10.47], [-0.0, -12.59, 10.72], [0.0, -14.76, 11.23], [-3.98, -7.47, 12.65], [-0.0, -9.73, 13.26], [1.99, -12.51, 13.37], [0.0, -15.29, 13.49], [1.99, -8.84, 14.1], [-0.0, -10.2, 15.55], [-0.0, -12.46, 16.15], [-3.98, -6.52, 16.27], [1.99, -9.3, 16.39], [1.99, -11.56, 17.0], [0.0, -12.92, 18.45], [-0.0, -15.18, 19.05], [-0.0, -9.25, 19.17], [1.99, -12.03, 19.29], [1.99, -14.29, 19.9], [0.0, -15.65, 21.35], [1.99, -9.2, 21.95], [-0.0, -11.98, 22.07], [-3.98, -6.04, 22.19], [-3.98, -8.3, 22.8], [1.97, -9.67, 24.22], [2.07, -11.97, 24.83], [0.01, -14.77, 25.0], [0.03, -8.84, 25.04], [-0.02, -11.1, 25.57], [1.98, -12.44, 27.12], [-3.27, -6.22, 28.3], [-0.05, -0.14, 28.05], [-0.03, -11.78, 27.72], [-0.52, -13.54, 29.02], [0.21, -6.9, 46.7], [-2.78, -6.89, 46.52], [-2.77, -4.71, 44.67], [0.21, -13.44, 44.78], [0.21, -15.61, 42.62], [-2.78, -6.9, 42.53], [-2.77, -4.72, 40.55], [0.21, -4.72, 40.55], [0.21, -6.9, 38.46], [-2.77, -6.9, 38.46], [-2.77, -4.72, 36.38], [0.21, -13.44, 36.38], [0.19, -6.93, 34.44], [-2.83, -6.93, 34.19], [-2.79, -4.7, 32.23], [0.17, -4.83, 32.54], [0.25, -6.87, 30.57], [-3.4, -6.57, 30.23], [0.21, -2.54, 46.7], [3.19, -11.25, 46.52], [3.2, -9.07, 44.67], [0.21, -9.08, 44.78], [0.21, -11.25, 42.62], [3.19, -11.26, 42.53], [3.2, -9.08, 40.55], [0.21, -0.36, 40.55], [0.21, -2.54, 38.46], [3.2, -11.26, 38.46], [3.2, -9.08, 36.38], [0.21, -9.08, 36.38], [0.22, -2.54, 34.4], [3.18, -11.23, 34.2], [3.2, -9.12, 31.86], [0.11, -0.52, 32.41], [0.04, -2.97, 30.52], [3.05, -11.41, 30.16], [0.21, -15.61, 46.7], [3.19, -6.89, 46.52], [3.2, -4.71, 44.67], [0.21, -4.72, 44.78], [0.21, -6.9, 42.62], [3.19, -6.9, 42.53], [3.2, -4.72, 40.55], [0.21, -13.44, 40.55], [0.21, -15.61, 38.46], [3.2, -6.9, 38.46], [3.2, -4.72, 36.38], [0.21, -4.72, 36.38], [0.18, -15.64, 34.47], [3.19, -6.93, 34.12], [3.13, -4.68, 32.1], [0.22, -13.35, 32.67], [0.08, -15.5, 30.89], [3.55, -6.65, 30.04], [0.21, -11.26, 46.7], [-2.78, -11.25, 46.52], [-2.77, -9.07, 44.67], [0.21, -0.37, 44.78], [0.21, -2.54, 42.62], [-2.78, -11.26, 42.53], [-2.77, -9.08, 40.55], [0.21, -9.08, 40.55], [0.21, -11.26, 38.46], [-2.77, -11.26, 38.46], [-2.77, -9.08, 36.38], [0.21, -0.36, 36.38], [0.21, -11.2, 34.51], [-2.76, -11.23, 34.19], [-2.93, -9.07, 31.97], [0.17, -8.99, 32.47], [-0.04, -11.2, 30.89], [-3.11, -11.31, 30.28]], "relaxed_positions_A": [[-0.01, -2.11, 7.06], [-0.01, -4.29, 7.58], [-2.0, -6.99, 7.68], [3.95, -9.98, 7.84], [-2.0, -3.43, 8.37], [-0.0, -4.68, 9.78], [0.0, -6.98, 10.22], [0.01, -1.05, 10.47], [-1.99, -3.88, 10.72], [-1.99, -6.05, 11.23], [0.0, -7.47, 12.65], [3.98, -9.73, 13.26], [0.0, -3.8, 13.37], [-1.99, -6.58, 13.49], [0.0, -0.12, 14.1], [3.98, -10.2, 15.55], [-1.99, -3.74, 16.15], [0.0, -6.52, 16.27], [0.0, -0.59, 16.39], [0.0, -2.85, 17.0], [-1.99, -4.21, 18.45], [-1.99, -6.47, 19.05], [3.98, -9.25, 19.17], [0.0, -3.32, 19.29], [0.0, -5.57, 19.9], [-1.99, -6.94, 21.35], [0.0, -0.48, 21.95], [-1.99, -3.26, 22.07], [0.0, -6.04, 22.19], [0.0, -8.3, 22.8], [-0.0, -0.87, 24.26], [-0.01, -3.08, 24.85], [-1.99, -5.97, 25.07], [3.97, -8.65, 25.08], [3.96, -10.97, 25.63], [0.11, -3.58, 27.04], [0.17, -5.66, 27.41], [-1.85, -8.79, 28.15], [3.72, -11.19, 27.98], [-1.47, -5.19, 28.87], [-2.0, -10.82, 7.06], [-2.0, -13.01, 7.58], [1.98, -6.99, 7.68], [-4.01, -9.98, 7.84], [1.98, -3.43, 8.37], [-1.99, -13.39, 9.78], [3.98, -6.98, 10.22], [-1.98, -9.76, 10.47], [1.99, -3.88, 10.72], [1.99, -6.05, 11.23], [3.98, -7.47, 12.65], [-3.98, -9.73, 13.26], [-1.99, -12.51, 13.37], [1.99, -6.58, 13.49], [-1.99, -8.84, 14.1], [-3.98, -10.2, 15.55], [1.99, -3.74, 16.15], [3.98, -6.52, 16.27], [-1.99, -9.3, 16.39], [-1.99, -11.56, 17.0], [1.99, -4.21, 18.45], [1.99, -6.47, 19.05], [-3.98, -9.25, 19.17], [-1.99, -12.03, 19.29], [-1.99, -14.29, 19.9], [1.99, -6.94, 21.35], [-1.99, -9.2, 21.95], [1.99, -3.26, 22.07], [3.98, -6.04, 22.19], [3.98, -8.3, 22.8], [-1.97, -9.64, 24.22], [-2.06, -11.9, 24.75], [2.02, -6.04, 24.87], [-4.01, -8.68, 25.07], [-3.96, -10.94, 25.59], [-2.05, -12.38, 27.0], [3.83, -5.97, 28.22], [1.89, -8.91, 28.01], [-3.8, -11.36, 27.94], [1.87, -4.91, 28.72], [1.98, -10.82, 7.06], [1.98, -13.01, 7.58], [-0.01, -15.7, 7.68], [-0.03, -9.98, 7.84], [-0.01, -12.14, 8.37], [1.99, -13.39, 9.78], [-3.98, -6.98, 10.22], [2.0, -9.76, 10.47], [-0.0, -12.59, 10.72], [0.0, -14.76, 11.23], [-3.98, -7.47, 12.65], [0.0, -9.73, 13.26], [1.99, -12.51, 13.37], [0.0, -15.29, 13.49], [1.99, -8.84, 14.1], [0.0, -10.2, 15.55], [0.0, -12.46, 16.15], [-3.98, -6.52, 16.27], [1.99, -9.3, 16.39], [1.99, -11.56, 17.0], [0.0, -12.92, 18.45], [0.0, -15.18, 19.05], [0.0, -9.25, 19.17], [1.99, -12.03, 19.29], [1.99, -14.29, 19.9], [0.0, -15.65, 21.35], [1.99, -9.2, 21.95], [0.0, -11.98, 22.07], [-3.98, -6.04, 22.19], [-3.98, -8.3, 22.8], [1.97, -9.66, 24.22], [2.07, -11.96, 24.83], [0.0, -14.78, 24.97], [0.03, -8.82, 25.05], [-0.02, -11.09, 25.59], [1.97, -12.42, 27.12], [-3.27, -6.22, 28.3], [-0.03, -0.13, 28.08], [-0.03, -11.75, 27.73], [-0.51, -13.52, 29.04], [0.2, -6.9, 46.74], [-2.79, -6.89, 46.56], [-2.79, -4.71, 44.71], [0.19, -13.44, 44.83], [0.19, -15.61, 42.66], [-2.79, -6.9, 42.58], [-2.78, -4.72, 40.59], [0.2, -4.72, 40.59], [0.2, -6.9, 38.51], [-2.78, -6.9, 38.51], [-2.78, -4.72, 36.42], [0.2, -13.44, 36.42], [0.19, -6.94, 34.45], [-2.84, -6.92, 34.24], [-2.8, -4.71, 32.24], [0.18, -4.84, 32.55], [0.25, -6.9, 30.55], [-3.37, -6.59, 30.24], [0.2, -2.54, 46.74], [3.18, -11.25, 46.56], [3.18, -9.07, 44.71], [0.19, -9.08, 44.83], [0.19, -11.25, 42.66], [3.18, -11.26, 42.58], [3.19, -9.08, 40.59], [0.2, -0.37, 40.59], [0.2, -2.54, 38.51], [3.19, -11.26, 38.51], [3.19, -9.08, 36.42], [0.2, -9.08, 36.42], [0.21, -2.55, 34.42], [3.18, -11.24, 34.26], [3.21, -9.1, 31.86], [0.11, -0.51, 32.44], [0.02, -3.02, 30.52], [3.05, -11.43, 30.14], [0.2, -15.61, 46.74], [3.18, -6.89, 46.56], [3.18, -4.71, 44.71], [0.19, -4.72, 44.83], [0.19, -6.9, 42.66], [3.18, -6.9, 42.58], [3.19, -4.72, 40.59], [0.2, -13.44, 40.59], [0.2, -15.62, 38.51], [3.19, -6.9, 38.51], [3.19, -4.72, 36.42], [0.2, -4.72, 36.42], [0.17, -15.65, 34.49], [3.2, -6.92, 34.16], [3.13, -4.68, 32.09], [0.2, -13.34, 32.69], [0.08, -15.49, 30.92], [3.55, -6.63, 30.06], [0.2, -11.26, 46.74], [-2.79, -11.25, 46.56], [-2.79, -9.07, 44.71], [0.19, -0.37, 44.83], [0.19, -2.54, 42.66], [-2.79, -11.26, 42.58], [-2.78, -9.08, 40.59], [0.2, -9.08, 40.59], [0.2, -11.26, 38.51], [-2.78, -11.26, 38.51], [-2.78, -9.08, 36.42], [0.2, -0.37, 36.42], [0.21, -11.2, 34.52], [-2.76, -11.23, 34.24], [-2.96, -9.06, 31.93], [0.17, -8.99, 32.47], [-0.03, -11.21, 30.91], [-3.1, -11.32, 30.21]], "largest_force_eV_per_A": 0.058}, "notes_on_the_results": {"warnings": ["Spin–orbit coupling may close or invert Bi₂O₂Te's gap, so its edges may be out by a few tenths of an eV.", "The comparison with measurements had no search of the whole zone, and took every spin–orbit shift from r²SCAN, so it doesn't test how the edges of Bi₂O₂Te are found here."]}, "run_times": ["structure search with the learned potential PET-MAD and D3 (192 atoms): 314 s on 16 vCPUs (AMD EPYC).", "r²SCAN+rVV10 potentials and edges of a bulk crystal in our DFT code, 2 runs (2 to 5 atoms): 5 s each on 16 vCPUs (AMD EPYC, Intel Xeon).", "HSE06 band edges of a bulk crystal in our DFT code, 2 runs (2 to 5 atoms): 5 to 6 s each on 16 vCPUs (AMD EPYC).", "r²SCAN+rVV10 relaxation of a slab in our DFT code, 3 runs (72 to 192 atoms): 40 to 310 s each on 16 vCPUs (Intel Xeon).", "r²SCAN+rVV10 single point of a slab in our DFT code, 3 runs (72 to 192 atoms): 16 to 213 s each on 16 vCPUs (Intel Xeon).", "HSE06 band edges of Bi₂O₂Te, at listed points and over the zone, in our DFT code (5 atoms): 12 s on 16 vCPUs (AMD EPYC).", "HSE06 band edges of Bi₂O₂Te over the zone, without and with spin–orbit coupling, each started from r²SCAN, in our DFT code (5 atoms): 234 s on 16 vCPUs (Intel Xeon).", "HSE06 band edges of RbH, at listed points and over the zone, in our DFT code (2 atoms): 10 s on 16 vCPUs (AMD EPYC)."]}